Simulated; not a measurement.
{"material": "Fm-3m K₂S(111) on R-3 CaSnF₆(01-12)", "family": "junctions of semiconductors and insulators", "design": {"substrate": "CaSnF6", "film": "K2S", "fit": 1}, "method": "One abrupt interface between two stoichiometric slabs in vacuum, at 0 K, with the film strained to the substrate. Indices are on the axes of each space group's standard setting. Each crystal was relaxed beforehand in r²SCAN+rVV10 in VASP. The learned potential PET-MAD ranked its faces and endings, and with D3 chose the arrangement, and but for magnetic metals and some other magnets set the film's thinning and inner displacements and each slab's far face, which DFT holds as they are. r²SCAN+rVV10 in our DFT code (PAW, 480 eV, dipole correction) relaxed up to 6 Å on each side of the interface, and the same atoms of each slab alone, for up to three pairs of endings. The values are those of the pair with the highest work of separation less the cost of its two cuts, which is the potential's less what the bare slabs gain in DFT. Band edges are those of the unstrained bulk crystals in HSE06, plus any spin–orbit shift from r²SCAN in VASP, lined up by the atoms' potentials in each slab's middle, and followed to the interface along any field there.", "check_against_measurements": {"summary": "The valence offsets were compared with published measurements on 103 pairs, whatever face was measured, and the conduction offsets on 40, many of them derived from measured gaps. They were 0.91 and 0.93 eV off (root mean square). Half of the valence offsets were within 0.38 eV, but 19 missed by over 1 eV, and the worst by 3.9 eV. Sorted afterwards, those with a face that is said to be made neutral by a partly filled plane, or with a warning of a field, did no better than predicting no change, and those with a gap of over 6 eV were about 1.2 eV off. The work and the dipole are unchecked. About a fifth of the library was added after this comparison: most of its magnets, ordered alloys and semimetals, every crystal of over 24 atoms, and those with Pr, Nd or a noble gas.", "properties": {"valence offset": {"bar": "missed, with a mean error in a change of 0.92 eV, against a bar of 0.35 and 1.76 for predicting no change", "least_change_taken_as_resolved": "0.95 eV"}, "conduction offset": {"bar": "missed, with a mean error in a change of 0.70 eV, against a bar of 0.35 and 1.42 for predicting no change", "least_change_taken_as_resolved": "0.95 eV"}}}, "known_limit": "Our DFT code often warns that a k-mesh, which is shifted off Γ, lacks the crystal's symmetry. For 107 bulk crystals with that warning, the HSE06 gaps were within 0.1 eV of VASP's. Its effect on the slabs is untested.", "warnings": ["Nothing tests how far the two crystals would react in time, or whether this interface could be grown. Other faces, endings or oxygen contents can give very different values."], "caution": "Some of these results are doubtful; see the notes after them.", "substrate": {"formula": "CaSnF6", "space_group": "R-3", "lattice_lengths_A": [5.176, 5.176, 15.222], "face": "(01-12)", "cells_in_the_ending": 1, "outer_planes_before_relaxing": "F, F₂ at 1.2 Å, CaSn at 1.8 Å, F₂ at 2.4 Å (the cut goes through a plane of F₂, and leaves it partly filled, with F)", "on_the_relaxed_bare_face": "each element's outermost atom lies at a depth of 0.0 Å for F, 1.7 Å for Sn and 1.8 Å for Ca", "hse06_gap_eV": 7.97, "r2scan_rvv10_gap_without_spin_orbit_coupling_eV": 6.47, "spin_orbit_coupling_included": true, "bare_ionisation_energy_eV": 11.69, "bare_electron_affinity_eV": 3.72}, "film": {"formula": "K2S", "space_group": "Fm-3m", "lattice_lengths_A": [7.365, 7.365, 7.365], "face": "(111)", "cells_in_the_ending": 1, "outer_planes_before_relaxing": "K, S at 1.1 Å, K at 2.1 Å", "on_the_relaxed_bare_face": "each element's outermost atom lies at a depth of 0.0 Å for K and 1.1 Å for S", "note": "The lattice lengths are the unstrained crystal's, and the bare levels the strained film's.", "hse06_gap_eV": 3.36, "r2scan_rvv10_gap_without_spin_orbit_coupling_eV": 2.68, "spin_orbit_coupling_included": false, "bare_ionisation_energy_eV": 3.68, "bare_electron_affinity_eV": 0.32}, "fit": "4 cells of K₂S(111) on 3 of CaSnF₆(01-12), with [10-1] along [2-1-10], in 91.4 Å² and 180 atoms; the film is strained by −0.6% and −2.1% in the plane and +1.3% along its normal", "values": {"valence_offset_eV": 7.34, "conduction_offset_eV": 2.72, "work_of_separation_J_per_m2": 0.13, "shortest_distance_across_A": 2.58, "interface_dipole_eV": -0.67, "alignment": "staggered (type II), with the lower conduction edge in CaSnF₆ and the higher valence edge in K₂S"}, "standard_errors": {"valence_offset_eV": 0.2, "conduction_offset_eV": 0.2, "interface_dipole_eV": 0.2}, "definitions": {"valence_offset_eV": "The film's valence edge less the substrate's.", "conduction_offset_eV": "The film's conduction edge less the substrate's.", "work_of_separation_J_per_m2": "The energy to part the interface into two relaxed slabs, with the film still strained.", "shortest_distance_across_A": "The shortest distance between an atom of the substrate and one of the film.", "interface_dipole_eV": "How far joining raises the film's levels against the substrate's, from where a common vacuum level puts them.", "standard_errors": "Rough allowances for tied endings, a field in a slab, charge in r²SCAN's bands or a semimetal's gap on the k-mesh. They aren't statistical, and leave out the method's own error."}, "search": ["the learned potential PET-MAD, with D3's dispersion, relaxed 32 placings, and has a work of separation of 0.57 J/m² for this one", "CaSnF₆ ends, before relaxing and in one cell of its face, in F, F₂ at 1.2 Å, CaSn at 1.8 Å, F₂ at 2.4 Å (the cut goes through a plane of F₂, and leaves it partly filled, with F)", "K₂S ends, before relaxing and in one cell of its face, in K, S at 1.1 Å, K at 2.1 Å"], "other_endings": [], "bonding": "shortest distance across 2.58 Å (K–F, the film's atom first); contacts within 1.17 times their covalent radii and 0.7 Å of both atoms' shortest: K–F 3.3 per nm² at 2.58–2.89 Å", "structure": {"cell_A": [[5.176, 0.0, 0.0], [0.0, 17.666, 0.0], [0.0, 0.0, 53.76]], "symbols": "F F F Ca Sn F F F F F F Ca Sn F F F F F F Ca Sn F F F F F F Ca Sn F F F F F F Ca Sn F F F F F F Ca Sn F F F F F F Ca Sn F F F F F F Ca Sn F F F F F F Ca Sn F F F F F F Ca Sn F F F F F F Ca Sn F F F F F F Ca Sn F F F F F F Ca Sn F F F F F F Ca Sn F F F F F F Ca Sn F F F K S K K S K K S K K S K K S K K S K K S K K S K K S K K S K K S K K S K K S K K S K K S K K S K K S K K S K K S K K S K", "substrate_atoms": 120, "positions_from_the_learned_potential_A": [[3.51, 17.63, 6.5], [1.76, 3.86, 7.62], [1.03, 0.7, 7.68], [0.06, 2.58, 8.31], [2.65, 5.56, 8.19], [4.18, 4.45, 8.81], [3.44, 1.38, 8.84], [1.89, 5.27, 10.0], [0.81, 2.3, 10.36], [4.38, 0.3, 11.54], [3.59, 3.02, 11.55], [2.59, 4.95, 12.13], [0.0, 2.01, 12.13], [1.6, 1.0, 12.72], [0.8, 3.71, 12.73], [4.38, 1.7, 13.92], [3.38, 4.59, 14.21], [1.79, 2.58, 15.4], [0.99, 5.29, 15.4], [0.0, 1.34, 15.99], [2.59, 4.28, 15.99], [4.18, 3.27, 16.58], [3.39, 0.1, 16.59], [1.79, 3.98, 17.78], [0.79, 0.97, 18.07], [4.38, 4.85, 19.26], [3.58, 1.68, 19.27], [2.59, 3.61, 19.86], [0.0, 0.67, 19.86], [1.42, 5.43, 20.75], [0.89, 2.28, 20.58], [4.25, 0.4, 21.59], [3.59, 3.24, 22.0], [2.26, 1.18, 23.42], [1.54, 3.92, 23.63], [0.46, 17.56, 23.21], [3.19, 2.86, 23.9], [4.8, 1.74, 24.21], [4.14, 4.55, 24.37], [2.73, 2.64, 25.78], [3.51, 5.85, 6.5], [1.76, 9.75, 7.62], [1.03, 6.58, 7.68], [0.06, 8.47, 8.31], [2.65, 11.45, 8.19], [4.18, 10.34, 8.81], [3.44, 7.27, 8.84], [1.89, 11.16, 10.0], [0.81, 8.19, 10.36], [4.38, 6.19, 11.54], [3.59, 8.91, 11.55], [2.59, 10.84, 12.13], [0.0, 7.9, 12.13], [1.6, 6.89, 12.72], [0.8, 9.6, 12.73], [4.38, 7.59, 13.92], [3.38, 10.48, 14.21], [1.79, 8.46, 15.4], [0.99, 11.18, 15.4], [0.0, 7.23, 15.99], [2.59, 10.17, 15.99], [4.18, 9.16, 16.58], [3.39, 5.99, 16.59], [1.79, 9.87, 17.78], [0.79, 6.86, 18.07], [4.38, 10.74, 19.26], [3.58, 7.57, 19.27], [2.59, 9.5, 19.86], [0.0, 6.56, 19.86], [1.45, 11.35, 20.71], [0.92, 8.14, 20.58], [4.25, 6.26, 21.58], [3.7, 9.13, 21.89], [2.25, 7.04, 23.2], [1.52, 9.77, 23.26], [0.45, 5.79, 23.21], [3.14, 8.72, 23.74], [4.76, 7.66, 24.14], [4.07, 10.4, 24.33], [2.47, 8.49, 25.54], [3.51, 11.74, 6.5], [1.76, 15.64, 7.62], [1.03, 12.47, 7.68], [0.06, 14.35, 8.31], [2.65, 17.33, 8.19], [4.18, 16.23, 8.81], [3.44, 13.16, 8.84], [1.89, 17.05, 10.0], [0.81, 14.08, 10.36], [4.38, 12.08, 11.54], [3.59, 14.8, 11.55], [2.59, 16.73, 12.13], [0.0, 13.78, 12.13], [1.6, 12.78, 12.72], [0.8, 15.49, 12.73], [4.38, 13.48, 13.92], [3.38, 16.36, 14.21], [1.79, 14.35, 15.4], [0.99, 17.07, 15.4], [0.0, 13.12, 15.99], [2.59, 16.06, 15.99], [4.18, 15.05, 16.58], [3.39, 11.88, 16.59], [1.79, 15.75, 17.78], [0.79, 12.75, 18.07], [4.38, 16.63, 19.26], [3.58, 13.46, 19.27], [2.59, 15.39, 19.86], [0.0, 12.45, 19.86], [1.44, 17.25, 20.74], [0.9, 14.06, 20.56], [4.28, 12.17, 21.6], [3.7, 15.02, 21.91], [2.26, 12.94, 23.25], [1.53, 15.66, 23.3], [0.44, 11.67, 23.26], [3.16, 14.63, 23.78], [4.78, 13.56, 24.19], [4.07, 16.33, 24.31], [2.47, 14.41, 25.57], [1.22, 13.61, 47.26], [3.81, 12.14, 46.16], [1.23, 10.68, 45.05], [3.8, 12.12, 42.94], [1.21, 10.66, 41.87], [1.21, 13.61, 40.78], [1.21, 10.65, 38.66], [1.21, 13.6, 37.56], [3.8, 12.14, 36.47], [1.21, 13.6, 34.35], [3.8, 12.13, 33.25], [1.21, 10.65, 32.07], [3.79, 12.13, 29.94], [3.77, 15.11, 29.0], [1.15, 13.67, 27.66], [3.81, 9.19, 47.26], [1.22, 7.72, 46.16], [3.81, 6.26, 45.05], [1.21, 7.71, 42.94], [3.8, 6.24, 41.87], [3.8, 9.2, 40.78], [3.8, 6.23, 38.66], [3.8, 9.19, 37.56], [1.21, 7.72, 36.47], [3.8, 9.18, 34.35], [1.21, 7.72, 33.25], [3.82, 6.25, 32.05], [1.26, 7.63, 29.84], [1.22, 10.67, 28.96], [3.87, 9.16, 27.62], [1.22, 4.78, 47.26], [3.81, 3.31, 46.16], [1.23, 1.85, 45.05], [3.8, 3.29, 42.94], [1.21, 1.83, 41.87], [1.21, 4.78, 40.78], [1.21, 1.82, 38.66], [1.21, 4.77, 37.56], [3.8, 3.31, 36.47], [1.21, 4.76, 34.35], [3.8, 3.3, 33.25], [1.2, 1.84, 32.09], [3.76, 3.24, 29.95], [3.86, 6.15, 28.91], [1.3, 4.52, 27.44], [3.81, 0.36, 47.26], [1.22, 16.56, 46.16], [3.81, 15.1, 45.05], [1.21, 16.54, 42.94], [3.8, 15.08, 41.87], [3.8, 0.36, 40.78], [3.8, 15.07, 38.66], [3.8, 0.36, 37.56], [1.21, 16.56, 36.47], [3.8, 0.35, 34.35], [1.21, 16.55, 33.25], [3.79, 15.09, 32.09], [1.18, 16.55, 29.97], [1.13, 1.77, 28.98], [3.67, 0.43, 27.44]], "relaxed_positions_A": [[3.51, 17.63, 6.5], [1.76, 3.86, 7.62], [1.03, 0.7, 7.68], [0.06, 2.58, 8.31], [2.65, 5.56, 8.19], [4.18, 4.45, 8.81], [3.44, 1.38, 8.84], [1.89, 5.27, 10.0], [0.81, 2.3, 10.36], [4.38, 0.3, 11.54], [3.59, 3.02, 11.55], [2.59, 4.95, 12.13], [0.0, 2.01, 12.13], [1.6, 1.0, 12.72], [0.8, 3.71, 12.73], [4.38, 1.7, 13.92], [3.38, 4.59, 14.21], [1.79, 2.58, 15.4], [0.99, 5.29, 15.4], [0.0, 1.34, 15.99], [2.59, 4.28, 15.99], [4.18, 3.27, 16.58], [3.39, 0.1, 16.59], [1.79, 3.98, 17.78], [0.79, 0.97, 18.07], [4.38, 4.85, 19.26], [3.58, 1.68, 19.27], [2.59, 3.61, 19.86], [0.0, 0.67, 19.86], [1.55, 5.51, 20.52], [0.84, 2.34, 20.49], [4.37, 0.37, 21.64], [3.49, 3.23, 21.95], [2.12, 1.21, 23.3], [1.35, 3.99, 23.4], [0.3, 17.63, 23.49], [2.98, 2.93, 23.85], [4.62, 1.88, 24.22], [3.88, 4.63, 24.32], [2.39, 2.71, 25.66], [3.51, 5.85, 6.5], [1.76, 9.75, 7.62], [1.03, 6.58, 7.68], [0.06, 8.47, 8.31], [2.65, 11.45, 8.19], [4.18, 10.34, 8.81], [3.44, 7.27, 8.84], [1.89, 11.16, 10.0], [0.81, 8.19, 10.36], [4.38, 6.19, 11.54], [3.59, 8.91, 11.55], [2.59, 10.84, 12.13], [0.0, 7.9, 12.13], [1.6, 6.89, 12.72], [0.8, 9.6, 12.73], [4.38, 7.59, 13.92], [3.38, 10.48, 14.21], [1.79, 8.46, 15.4], [0.99, 11.18, 15.4], [0.0, 7.23, 15.99], [2.59, 10.17, 15.99], [4.18, 9.16, 16.58], [3.39, 5.99, 16.59], [1.79, 9.87, 17.78], [0.79, 6.86, 18.07], [4.38, 10.74, 19.26], [3.58, 7.57, 19.27], [2.59, 9.5, 19.86], [0.0, 6.56, 19.86], [1.58, 11.42, 20.46], [0.85, 8.22, 20.48], [4.38, 6.25, 21.64], [3.58, 9.15, 21.88], [2.12, 7.11, 23.09], [1.35, 9.87, 23.16], [0.31, 5.92, 23.51], [2.93, 8.81, 23.72], [4.59, 7.83, 24.17], [3.81, 10.5, 24.32], [2.19, 8.5, 25.46], [3.51, 11.74, 6.5], [1.76, 15.64, 7.62], [1.03, 12.47, 7.68], [0.06, 14.35, 8.31], [2.65, 17.33, 8.19], [4.18, 16.23, 8.81], [3.44, 13.16, 8.84], [1.89, 17.05, 10.0], [0.81, 14.08, 10.36], [4.38, 12.08, 11.54], [3.59, 14.8, 11.55], [2.59, 16.73, 12.13], [0.0, 13.78, 12.13], [1.6, 12.78, 12.72], [0.8, 15.49, 12.73], [4.38, 13.48, 13.92], [3.38, 16.36, 14.21], [1.79, 14.35, 15.4], [0.99, 17.07, 15.4], [0.0, 13.12, 15.99], [2.59, 16.06, 15.99], [4.18, 15.05, 16.58], [3.39, 11.88, 16.59], [1.79, 15.75, 17.78], [0.79, 12.75, 18.07], [4.38, 16.63, 19.26], [3.58, 13.46, 19.27], [2.59, 15.39, 19.86], [0.0, 12.45, 19.86], [1.56, 17.3, 20.52], [0.84, 14.13, 20.46], [4.45, 12.13, 21.67], [3.6, 15.02, 21.89], [2.11, 12.98, 23.1], [1.36, 15.75, 23.13], [0.31, 11.77, 23.59], [2.93, 14.68, 23.73], [4.55, 13.67, 24.23], [3.81, 16.38, 24.31], [2.06, 14.4, 25.42], [1.2, 13.58, 47.11], [3.79, 12.11, 46.01], [1.21, 10.65, 44.9], [3.78, 12.1, 42.79], [1.2, 10.63, 41.72], [1.19, 13.58, 40.63], [1.19, 10.62, 38.51], [1.2, 13.58, 37.41], [3.78, 12.11, 36.32], [1.19, 13.57, 34.2], [3.78, 12.1, 33.1], [1.19, 10.64, 31.97], [3.78, 12.1, 29.86], [3.78, 15.12, 28.85], [1.19, 13.69, 27.74], [3.79, 9.16, 47.11], [1.21, 7.7, 46.01], [3.8, 6.24, 44.9], [1.19, 7.68, 42.79], [3.78, 6.22, 41.72], [3.78, 9.17, 40.63], [3.78, 6.21, 38.51], [3.78, 9.16, 37.41], [1.19, 7.7, 36.32], [3.78, 9.15, 34.2], [1.2, 7.69, 33.1], [3.8, 6.23, 31.97], [1.24, 7.65, 29.8], [1.18, 10.66, 28.73], [3.78, 9.12, 27.56], [1.2, 4.75, 47.11], [3.79, 3.28, 46.01], [1.21, 1.82, 44.9], [3.78, 3.26, 42.79], [1.2, 1.8, 41.72], [1.19, 4.75, 40.63], [1.19, 1.79, 38.51], [1.2, 4.74, 37.41], [3.78, 3.28, 36.32], [1.19, 4.73, 34.2], [3.78, 3.27, 33.1], [1.19, 1.81, 32.04], [3.75, 3.24, 29.93], [3.85, 6.15, 28.72], [1.3, 4.55, 27.6], [3.79, 0.33, 47.11], [1.21, 16.53, 46.01], [3.8, 15.07, 44.9], [1.19, 16.51, 42.79], [3.78, 15.05, 41.72], [3.78, 0.34, 40.63], [3.78, 15.04, 38.51], [3.78, 0.33, 37.41], [1.19, 16.53, 36.32], [3.78, 0.32, 34.2], [1.2, 16.52, 33.1], [3.78, 15.06, 32.02], [1.17, 16.52, 29.94], [1.1, 1.75, 28.88], [3.66, 0.41, 27.64]], "largest_force_eV_per_A": 0.071}, "notes_on_the_results": {"warnings": ["The slab of CaSnF₆ carries a field, by which its levels are put 0.17 eV lower at the interface than in its middle. The values are less sure for that.", "CaSnF₆'s bare levels, and so the dipole, are those of its partly filled plane, and may be far from a real surface's. So may the line-up, where the crystals hardly bond.", "In r²SCAN's narrower gaps the two crystals' bands overlap, so charge that passes between them may make the offsets too small."]}, "run_times": ["structure search with the learned potential PET-MAD and D3 (180 atoms): 487 s on 16 vCPUs (AMD EPYC).", "r²SCAN+rVV10 potentials and edges of a bulk crystal in our DFT code, 2 runs (3 to 8 atoms): 6 to 11 s each on 16 vCPUs (AMD EPYC).", "HSE06 band edges of a bulk crystal in our DFT code, 2 runs (3 to 8 atoms): 7 to 8 s each on 16 vCPUs (AMD EPYC).", "r²SCAN+rVV10 relaxation of a slab in our DFT code, 3 runs (60 to 180 atoms): 44 to 2,691 s each on 16 vCPUs (Intel Xeon).", "r²SCAN+rVV10 single point of a slab in our DFT code, 3 runs (60 to 180 atoms): 25 to 677 s each on 16 vCPUs (AMD EPYC, Intel Xeon)."]}